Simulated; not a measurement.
{"material": "Pm-3m SrTiO₃(100) on P-43m Cu₃NbS₄(100)", "family": "junctions of semiconductors and insulators", "design": {"substrate": "Cu3NbS4", "film": "SrTiO3", "fit": 1}, "method": "One abrupt interface between two stoichiometric slabs in vacuum, at 0 K, with the film strained to the substrate. Indices are on the axes of each space group's standard setting. Each crystal was relaxed beforehand in r²SCAN+rVV10 in VASP. The learned potential PET-MAD ranked its faces and endings, and with D3 chose the arrangement, and but for magnetic metals and some other magnets set the film's thinning and inner displacements and each slab's far face, which DFT holds as they are. r²SCAN+rVV10 in our DFT code (PAW, 480 eV, dipole correction) relaxed up to 6 Å on each side of the interface, and the same atoms of each slab alone, for up to three pairs of endings. The values are those of the pair with the highest work of separation less the cost of its two cuts, which is the potential's less what the bare slabs gain in DFT. That pair's bare substrate is then looked up in a table, made once beforehand, of the slabs that this library's calculations relaxed for the same cut of that face. The lowest in the same cell and on the same k-mesh is taken, unless one on another mesh, or in a smaller cell that tiles this one, is clearly lower. Any with more paired anions is passed over. The table's slab is run as it stands, in this cell and on this k-mesh, and here it's 0.27 J/m² lower than the search's own. So the work of separation, the substrate's bare levels and the dipole are that slab's. The bare film is the search's own, and may not be its lowest. The field that carries the joined cell's band edges to the interface is still fitted with the search's own slab. Band edges are those of the unstrained bulk crystals in HSE06, plus any spin–orbit shift, lined up by the atoms' potentials in each slab's middle, and followed to the interface along any field there. The spin–orbit shifts of Cu₃NbS₄ and SrTiO₃ are from r²SCAN in VASP.", "check_against_measurements": {"summary": "The valence offsets were compared with published measurements on 103 pairs, whatever face was measured, and the conduction offsets on 40, many of them derived from measured gaps. They were 0.91 and 0.93 eV off (root mean square). Half of the valence offsets were within 0.38 eV, but 19 missed by over 1 eV, and the worst by 3.9 eV. Sorted afterwards, those with a face that is said to be made neutral by a partly filled plane, or with a warning of a field, did no better than predicting no change, and those with a gap of over 6 eV were about 1.2 eV off. The work and the dipole are unchecked. About a fifth of the library was added after this comparison: most of its magnets, ordered alloys and semimetals, every crystal of over 24 atoms, and those with Pr, Nd or a noble gas.", "properties": {"valence offset": {"bar": "missed, with a mean error in a change of 0.92 eV, against a bar of 0.35 and 1.76 for predicting no change", "least_change_taken_as_resolved": "0.95 eV"}, "conduction offset": {"bar": "missed, with a mean error in a change of 0.70 eV, against a bar of 0.35 and 1.42 for predicting no change", "least_change_taken_as_resolved": "0.95 eV"}}}, "warnings": ["Nothing tests how far the two crystals would react in time, or whether this interface could be grown. Other faces, endings or oxygen contents can give very different values."], "caution": "Some of these results are doubtful; see the notes after them.", "substrate": {"formula": "Cu3NbS4", "space_group": "P-43m", "lattice_lengths_A": [5.448, 5.448, 5.448], "face": "(100)", "cells_in_the_ending": 2, "outer_planes_before_relaxing": "Cu, S₄ at 1.4 Å, Cu₄Nb₂ at 2.7 Å", "on_the_relaxed_bare_face": "each element's outermost atom lies at a depth of 0.0 Å for S, 1.2 Å for Nb and 1.3 Å for Cu", "hse06_gap_eV": 2.58, "r2scan_rvv10_gap_without_spin_orbit_coupling_eV": 1.81, "spin_orbit_coupling_included": true, "bare_ionisation_energy_eV": 6.72, "bare_electron_affinity_eV": 4.14}, "film": {"formula": "SrTiO3", "space_group": "Pm-3m", "lattice_lengths_A": [3.902, 3.902, 3.902], "face": "(100)", "cells_in_the_ending": 1, "outer_planes_before_relaxing": "SrO, TiO₂ at 2.0 Å", "on_the_relaxed_bare_face": "each element's outermost atom lies at a depth of 0.0 Å for O, 0.2 Å for Sr and 1.9 Å for Ti", "note": "The lattice lengths are the unstrained crystal's, and the bare levels the strained film's.", "hse06_gap_eV": 3.34, "r2scan_rvv10_gap_without_spin_orbit_coupling_eV": 2.27, "spin_orbit_coupling_included": true, "bare_ionisation_energy_eV": 4.48, "bare_electron_affinity_eV": 1.14}, "fit": "4 cells of SrTiO₃(100) on 2 of Cu₃NbS₄(100), with [001] along [011], in 59.4 Å² and 164 atoms; the film is strained by −1.3% and −1.3% in the plane and +1.0% along its normal", "values": {"valence_offset_eV": 0.04, "conduction_offset_eV": 0.79, "work_of_separation_J_per_m2": 0.74, "shortest_distance_across_A": 1.82, "interface_dipole_eV": -2.21, "alignment": "between types I and II, as the two valence edges are nearly level"}, "standard_errors": {}, "definitions": {"valence_offset_eV": "The film's valence edge less the substrate's.", "conduction_offset_eV": "The film's conduction edge less the substrate's.", "work_of_separation_J_per_m2": "The energy to part the interface into two relaxed slabs, with the film still strained.", "shortest_distance_across_A": "The shortest distance between an atom of the substrate and one of the film.", "interface_dipole_eV": "How far joining raises the film's levels against the substrate's, from where a common vacuum level puts them."}, "search": ["the learned potential PET-MAD, with D3's dispersion, relaxed 32 placings of 2 pairs of endings, and has a work of separation of 1.14 J/m² for this one, against its own bare slabs", "Cu₃NbS₄(100) is made neutral by a partly filled outer plane, and ends, before relaxing and in 2 cells of its face, in Cu, S₄ at 1.4 Å, Cu₄Nb₂ at 2.7 Å", "SrTiO₃ ends, before relaxing and in one cell of its face, in SrO, TiO₂ at 2.0 Å"], "other_endings": ["with SrTiO₃ ending in TiO₂, SrO at 2.0 Å, the search's own cells rank 0.05 J/m² behind in the same DFT, and that pair was taken no further"], "bonding": "shortest distance across 1.82 Å (O–Cu, the film's atom first); contacts within 1.17 times their covalent radii and 0.7 Å of both atoms' shortest: O–Cu 1.7 per nm² at 1.82 Å, Sr–S 6.7 per nm² at 3.22–3.31 Å", "structure": {"cell_A": [[5.448, 5.448, 0.0], [-5.448, 5.448, 0.0], [0.0, 0.0, 53.76]], "symbols": "Cu S S S S Cu Cu Nb Cu Cu Nb S S S S Cu Cu S S S S Cu Cu Nb Cu Cu Nb S S S S Cu Cu S S S S Cu Cu Nb Cu Cu Nb S S S S Cu Cu S S S S Cu Cu Nb Cu Cu Nb S S S S Cu Ti O O Sr O Ti O O Sr O Ti O O Sr O Ti O O Sr O Ti O O Sr O Ti O O Sr O Ti O O Sr O Ti O O Sr O Ti O O Sr O Ti O O Sr O Ti O O Sr O Ti O O Sr O Ti O O Sr O Ti O O Sr O Ti O O Sr O Ti O O Sr O Ti O O Sr O Ti O O Sr O Ti O O Sr O Ti O O Sr O", "substrate_atoms": 64, "positions_from_the_learned_potential_A": [[2.72, 2.73, 6.52], [-1.37, 9.52, 7.68], [1.38, 1.38, 7.68], [-1.33, 4.11, 7.69], [1.34, 6.79, 7.68], [0.01, 8.11, 9.02], [2.66, 5.45, 9.01], [-2.72, 8.17, 9.05], [0.0, 2.78, 9.01], [-2.66, 5.45, 9.01], [-2.72, 2.73, 8.87], [1.39, 4.05, 10.37], [-1.39, 6.84, 10.37], [1.41, 9.49, 10.27], [4.04, 6.85, 10.27], [2.72, 2.72, 11.74], [-2.72, 2.72, 11.66], [-1.39, 9.51, 13.09], [1.39, 1.39, 13.09], [-1.39, 4.06, 13.09], [1.39, 6.84, 13.09], [0.0, 8.17, 14.42], [2.72, 5.45, 14.42], [2.72, 2.72, 14.42], [0.0, 2.72, 14.42], [-2.72, 5.45, 14.42], [2.72, 8.17, 14.42], [1.39, 4.06, 15.76], [-1.39, 6.84, 15.76], [-4.06, 4.06, 15.76], [-1.39, 1.39, 15.76], [2.72, 2.72, 17.15], [2.72, 8.17, 17.15], [-1.39, 9.51, 18.54], [1.39, 1.39, 18.54], [-1.39, 4.06, 18.54], [1.39, 6.84, 18.54], [0.0, 8.17, 19.87], [2.72, 5.45, 19.87], [2.72, 2.72, 19.87], [0.0, 2.72, 19.87], [-2.72, 5.45, 19.87], [2.72, 8.17, 19.87], [1.39, 4.06, 21.2], [-1.39, 6.84, 21.2], [-4.06, 4.06, 21.2], [-1.39, 1.39, 21.2], [-2.74, 8.15, 22.62], [-2.7, 2.75, 22.56], [-1.43, 9.47, 24.01], [-4.05, 6.84, 24.05], [-1.37, 4.07, 23.93], [1.4, 6.85, 23.89], [-0.01, 8.09, 25.23], [2.64, 5.44, 25.23], [-2.73, 8.16, 25.42], [-0.01, 2.76, 25.28], [-2.68, 5.44, 25.27], [-2.72, 2.72, 25.23], [1.31, 4.12, 26.6], [-1.33, 6.76, 26.6], [1.34, 9.47, 26.59], [4.02, 6.79, 26.59], [2.25, 7.7, 27.74], [1.87, 1.92, 47.14], [0.57, 3.27, 47.23], [-4.88, 5.99, 47.24], [-0.83, 1.92, 45.38], [1.91, 1.91, 45.29], [1.89, 1.92, 43.3], [0.54, 3.27, 43.32], [-4.9, 5.99, 43.32], [-0.82, 1.91, 41.37], [1.9, 1.91, 41.37], [1.9, 1.91, 39.4], [0.54, 3.27, 39.4], [0.54, 0.55, 39.4], [-0.82, 1.91, 37.43], [1.9, 1.91, 37.43], [1.9, 1.91, 35.46], [0.54, 3.27, 35.46], [0.54, 0.55, 35.46], [-0.8, 1.92, 33.52], [1.9, 1.92, 33.53], [1.92, 1.93, 31.48], [0.68, 3.41, 31.54], [0.41, 0.68, 31.56], [-0.73, 1.92, 29.67], [1.89, 1.89, 29.61], [4.59, 4.64, 47.14], [3.29, 6.0, 47.23], [-2.15, 8.72, 47.24], [1.89, 4.64, 45.38], [4.63, 4.63, 45.29], [4.62, 4.65, 43.3], [3.27, 5.99, 43.32], [-2.17, 8.71, 43.32], [1.9, 4.64, 41.37], [4.62, 4.64, 41.37], [4.62, 4.64, 39.4], [3.26, 6.0, 39.4], [3.26, 3.27, 39.4], [1.9, 4.64, 37.43], [4.62, 4.64, 37.43], [4.62, 4.64, 35.46], [3.26, 6.0, 35.46], [3.26, 3.27, 35.46], [1.9, 4.63, 33.52], [4.62, 4.63, 33.53], [4.62, 4.65, 31.46], [3.12, 5.86, 31.52], [-2.04, 8.58, 31.54], [1.9, 4.63, 29.64], [4.63, 4.64, 29.6], [-0.85, 4.64, 47.14], [-2.15, 6.0, 47.23], [-2.15, 3.27, 47.24], [-3.55, 4.64, 45.38], [-0.82, 4.63, 45.29], [-0.83, 4.65, 43.3], [-2.18, 5.99, 43.32], [-2.17, 3.26, 43.32], [-3.55, 4.64, 41.37], [-0.82, 4.64, 41.37], [-0.82, 4.64, 39.4], [-2.19, 6.0, 39.4], [-2.19, 3.27, 39.4], [-3.55, 4.64, 37.43], [-0.82, 4.64, 37.43], [-0.82, 4.64, 35.46], [-2.19, 6.0, 35.46], [-2.19, 3.27, 35.46], [-3.55, 4.67, 33.53], [-0.82, 4.63, 33.53], [-0.82, 4.65, 31.45], [-2.32, 5.86, 31.57], [-2.05, 3.11, 31.5], [-3.56, 4.72, 29.68], [-0.84, 4.63, 29.6], [1.87, 7.36, 47.14], [0.57, 8.72, 47.23], [0.57, 5.99, 47.24], [-0.83, 7.37, 45.38], [1.91, 7.36, 45.29], [1.89, 7.37, 43.3], [0.54, 8.71, 43.32], [0.55, 5.99, 43.32], [-0.82, 7.36, 41.37], [1.9, 7.36, 41.37], [1.9, 7.36, 39.4], [0.54, 8.72, 39.4], [0.54, 6.0, 39.4], [-0.82, 7.36, 37.43], [1.9, 7.36, 37.43], [1.9, 7.36, 35.46], [0.54, 8.72, 35.46], [0.54, 6.0, 35.46], [-0.84, 7.36, 33.51], [1.9, 7.36, 33.48], [1.91, 7.37, 31.54], [0.69, 8.85, 31.52], [0.4, 6.14, 31.52], [-0.83, 7.37, 29.63], [1.85, 7.31, 29.5]], "relaxed_positions_A": [[2.72, 2.73, 6.52], [-1.37, 9.52, 7.68], [1.38, 1.38, 7.68], [-1.33, 4.11, 7.69], [1.34, 6.79, 7.68], [0.01, 8.11, 9.02], [2.66, 5.45, 9.01], [-2.72, 8.17, 9.05], [0.0, 2.78, 9.01], [-2.66, 5.45, 9.01], [-2.72, 2.73, 8.87], [1.39, 4.05, 10.37], [-1.39, 6.84, 10.37], [1.41, 9.49, 10.27], [4.04, 6.85, 10.27], [2.72, 2.72, 11.74], [-2.72, 2.72, 11.66], [-1.39, 9.51, 13.09], [1.39, 1.39, 13.09], [-1.39, 4.06, 13.09], [1.39, 6.84, 13.09], [0.0, 8.17, 14.42], [2.72, 5.45, 14.42], [2.72, 2.72, 14.42], [0.0, 2.72, 14.42], [-2.72, 5.45, 14.42], [2.72, 8.17, 14.42], [1.39, 4.06, 15.76], [-1.39, 6.84, 15.76], [-4.06, 4.06, 15.76], [-1.39, 1.39, 15.76], [2.72, 2.72, 17.15], [2.72, 8.17, 17.15], [-1.39, 9.51, 18.54], [1.39, 1.39, 18.54], [-1.39, 4.06, 18.54], [1.39, 6.84, 18.54], [0.0, 8.17, 19.87], [2.72, 5.45, 19.87], [2.72, 2.72, 19.87], [0.0, 2.72, 19.87], [-2.72, 5.45, 19.87], [2.72, 8.17, 19.87], [1.39, 4.06, 21.2], [-1.39, 6.84, 21.2], [-4.06, 4.06, 21.2], [-1.39, 1.39, 21.2], [-2.75, 8.14, 22.63], [-2.7, 2.75, 22.55], [-1.44, 9.46, 24.0], [-4.06, 6.83, 24.04], [-1.38, 4.07, 23.93], [1.39, 6.84, 23.87], [-0.02, 8.08, 25.22], [2.63, 5.42, 25.22], [-2.74, 8.16, 25.43], [-0.02, 2.75, 25.29], [-2.69, 5.43, 25.28], [-2.73, 2.71, 25.22], [1.3, 4.12, 26.59], [-1.33, 6.75, 26.59], [1.33, 9.43, 26.58], [3.98, 6.78, 26.59], [2.27, 7.72, 27.77], [1.88, 1.93, 47.19], [0.58, 3.29, 47.29], [-4.86, 6.01, 47.3], [-0.82, 1.93, 45.44], [1.92, 1.92, 45.34], [1.9, 1.93, 43.36], [0.56, 3.28, 43.38], [-4.89, 6.0, 43.38], [-0.81, 1.92, 41.43], [1.91, 1.92, 41.43], [1.91, 1.92, 39.46], [0.55, 3.29, 39.46], [0.55, 0.56, 39.46], [-0.81, 1.92, 37.49], [1.91, 1.92, 37.49], [1.91, 1.92, 35.52], [0.55, 3.29, 35.52], [0.55, 0.56, 35.52], [-0.78, 1.93, 33.59], [1.91, 1.93, 33.57], [1.93, 1.94, 31.54], [0.69, 3.42, 31.58], [0.43, 0.69, 31.61], [-0.73, 1.93, 29.76], [1.9, 1.9, 29.64], [4.61, 4.65, 47.19], [3.31, 6.01, 47.29], [-2.14, 8.73, 47.3], [1.91, 4.65, 45.44], [4.64, 4.64, 45.34], [4.63, 4.66, 43.36], [3.28, 6.0, 43.38], [-2.16, 8.72, 43.38], [1.91, 4.65, 41.43], [4.64, 4.65, 41.43], [4.64, 4.65, 39.46], [3.27, 6.01, 39.46], [3.27, 3.29, 39.46], [1.91, 4.65, 37.49], [4.64, 4.65, 37.49], [4.64, 4.65, 35.52], [3.27, 6.01, 35.52], [3.27, 3.29, 35.52], [1.92, 4.62, 33.59], [4.63, 4.64, 33.56], [4.64, 4.65, 31.52], [3.13, 5.88, 31.56], [-2.03, 8.6, 31.58], [1.92, 4.63, 29.71], [4.64, 4.65, 29.63], [-0.84, 4.65, 47.19], [-2.14, 6.01, 47.29], [-2.14, 3.28, 47.3], [-3.54, 4.65, 45.44], [-0.8, 4.64, 45.34], [-0.82, 4.66, 43.36], [-2.17, 6.0, 43.38], [-2.16, 3.27, 43.38], [-3.54, 4.65, 41.43], [-0.81, 4.65, 41.43], [-0.81, 4.65, 39.46], [-2.17, 6.01, 39.46], [-2.17, 3.29, 39.46], [-3.54, 4.65, 37.49], [-0.81, 4.65, 37.49], [-0.81, 4.65, 35.52], [-2.17, 6.01, 35.52], [-2.17, 3.29, 35.52], [-3.54, 4.68, 33.59], [-0.81, 4.64, 33.56], [-0.81, 4.66, 31.51], [-2.3, 5.88, 31.61], [-2.05, 3.13, 31.54], [-3.54, 4.73, 29.76], [-0.83, 4.64, 29.63], [1.88, 7.37, 47.19], [0.58, 8.73, 47.29], [0.58, 6.01, 47.3], [-0.82, 7.38, 45.44], [1.92, 7.37, 45.34], [1.9, 7.38, 43.36], [0.56, 8.72, 43.38], [0.56, 6.0, 43.38], [-0.81, 7.37, 41.43], [1.91, 7.37, 41.43], [1.91, 7.37, 39.46], [0.55, 8.73, 39.46], [0.55, 6.01, 39.46], [-0.81, 7.37, 37.49], [1.91, 7.37, 37.49], [1.91, 7.37, 35.52], [0.55, 8.73, 35.52], [0.55, 6.01, 35.52], [-0.84, 7.37, 33.58], [1.91, 7.37, 33.52], [1.92, 7.38, 31.63], [0.7, 8.86, 31.55], [0.42, 6.15, 31.55], [-0.82, 7.38, 29.71], [1.87, 7.32, 29.5]], "largest_force_eV_per_A": 0.079}, "notes_on_the_results": {"warnings": ["Cu₃NbS₄'s bare levels, and so the dipole, are those of its partly filled plane, and may be far from a real surface's. So may the line-up, where the crystals hardly bond.", "Alone, the slab of SrTiO₃ has states deep in its gap, as a face that isn't fully reconstructed does. Its bare levels, the dipole and the work may therefore be far from a real surface's, and so may the line-up where the crystals hardly bond.", "Alone, the slab of Cu₃NbS₄ has rearranged, moving an atom of Cu by 3.9 Å. Its bare levels are that slab's, and the work is measured against it.", "The method joins the film to the table's slab again only where under 0.5 J/m² of work is left, so this joined cell is the search's own, and may not be the lowest. A lower one would have a higher work, and could have another line-up and dipole.", "The comparison with measurements had each search's own bare slabs and joined cell, so it doesn't test a work that is found this way."]}, "run_times": ["structure search with the learned potential PET-MAD and D3 (164 atoms): 430 s on 16 vCPUs (AMD EPYC).", "r²SCAN+rVV10 potentials and edges of a bulk crystal in our DFT code, 2 runs (5 to 8 atoms): 4 to 8 s each on 16 vCPUs (AMD EPYC, Intel Xeon).", "HSE06 band edges of a bulk crystal in our DFT code, 2 runs (5 to 8 atoms): 5 to 28 s each on 16 vCPUs (AMD EPYC, Intel Xeon).", "r²SCAN+rVV10 relaxation of a slab in our DFT code, 5 runs (64 to 164 atoms): 63 to 829 s each on 16 vCPUs (AMD EPYC, Intel Xeon).", "r²SCAN+rVV10 single point of a slab in our DFT code, 5 runs (64 to 164 atoms): 53 to 628 s each on 16 vCPUs (AMD EPYC).", "r²SCAN+rVV10 single point of the table's slab in our DFT code (64 atoms): 85 s on 16 vCPUs (Intel Xeon).", "HSE06 band edges of Cu₃NbS₄, at listed points and over the zone, in our DFT code (8 atoms): 17 s on 16 vCPUs (AMD EPYC).", "HSE06 band edges of SrTiO₃, at listed points and over the zone, in our DFT code (5 atoms): 12 s on 16 vCPUs (Intel Xeon)."]}